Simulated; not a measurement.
{"property": "nucleation of a metal on a surface: a small cluster, flat against heaped", "metal": "Ta", "atoms": 4, "substrate": "α-cristobalite SiO₂(101) with 2.4 OSiMe₃ and 2.4 OH per nm²", "series": ["Ta clusters on α-cristobalite SiO₂(101) with 2.4 OSiMe₃ and 2.4 OH per nm², by the number of atoms", "Clusters of 4 atoms on α-cristobalite SiO₂(101) with 2.4 OSiMe₃ and 2.4 OH per nm², by the metal", "Clusters of 4 Ta atoms, by the substrate"], "slab": "The slab was cut from the bulk crystal, with two sheets of tetrahedra. Its lowest layers are held at the bulk's places, and their cut bonds are capped with H. Its top was annealed with the learned potential PET-MAD-S 1.6, and r²SCAN+rVV10 then chose among several forms. SiMe₃ took the place of H in half of the silanols. Its cell has 160 atoms. The groups are crowded, and this is one of several ways to place them.", "method": "Plane-wave PAW DFT, with a dipole correction, a 2×2 k-mesh and 0.03 eV of Gaussian smearing, from which the energies are extrapolated to none. r²SCAN+rVV10 (cutoff 570 eV) chose the structures. PBEsol (510 eV) and rev-vdW-DF2 (510 eV) relaxed those again wherever they give a value, with no wider search. All are on r²SCAN+rVV10's lattice. HSE06+D3(BJ) (510 eV) gives single points on r²SCAN+rVV10's structures. In the DFT code each final energy had a search for lower electronic states with collinear spins, which doesn't try every magnetic order. There is no spin–orbit, zero-point or thermal term, and no vibrations were calculated. The free atom is in each method's lowest state, which needn't be the real atom's.", "search": "The learned potentials PET-MAD-S v1.6.0 and PET-OMat-S v1.0.0 (with D3) and a third one relaxed 562 random, grown and altered starts, some of them as deep as the lone adatom, and any that split or came within 4.3 Å of its periodic image was dropped. r²SCAN+rVV10 at 450 eV on a 1×1 k-mesh shifted off Γ began to relax 43 of their low structures, and went on with 16, of which 7 had the full settings. A potential also chose some of the relaxations' steps, but every structure here ends on DFT's own forces (at most 0.06 eV/Å, or 0.08 in the other relaxed methods).", "definitions": "A cluster is heaped if an atom sits on top of others, or stands over 1.2 Å above one and clearly further from the slab, so an upright one counts. Any other is called flat, and can be tilted, puckered or even three-dimensional. Either may be a saddle. One under which a bond of the slab has parted counts apart, as reacted. Reactions, alloying and defects weren't searched for. But for their difference, the energies are of the lower of flat and heaped, and a positive binding is a gain.", "known_errors": "This method missed our own marks against measurements. In r²SCAN+rVV10, dimers' binding on metals had a median error of 47% (0.09 eV; always guessing the measured median gives 34%), too strong in 6 of 14, with the right sign in 10 of 11 changes over 0.1 eV. Lone atoms' binding, nearly all on metals, had a median error of 26% (0.53 eV; always guessing the measured median gives 15%), too strong in 21 of 26, with the right sign in 48 of 62 changes over 0.1 eV. Whether the flat cluster of six is the lower gave the observed wetting in 50 of 59 pairs, and wrongly said 'wets' in 9 and 'does not wet' in 0, while guessing that metals alone are wetted gets 50. No nitride, silica or passivated face was among these. A search of twice the effort from another seed, on 25 random pairs of this sort, ended over 0.1 eV lower for 8 of 129 structures and as much higher for 1 (by at most 1.2 eV, or 11% of that one's binding against free atoms). It found 6 forms that the first hadn't, and missed 3. With a denser mesh (and a metal one layer thicker) or a wider sheet, the binding per atom of 12 clusters of four against free atoms moved by at most 0.09 eV (2%). Heaped less flat moved by at most 0.11 eV (10% of its mean size), but for one case whose new search missed the lowest heap, by 2.0 eV.", "doubts": ["Some of these results are doubtful; see the notes after them."], "note": "Its flat form's atoms differ in height by 1.0 Å, so that form isn't a level layer.", "energies_eV": {"heaped less flat, for the whole cluster (positive if flat is lower)": {"r²SCAN+rVV10": -0.27, "rev-vdW-DF2": -0.83, "HSE06+D3(BJ)": -0.21}, "binding per atom, against lone adatoms": {"r²SCAN+rVV10": 3.63, "PBEsol": 4.34, "rev-vdW-DF2": 4.02, "HSE06+D3(BJ)": 3.39}, "binding of the last atom, against a lone adatom": {"r²SCAN+rVV10": 5.17, "rev-vdW-DF2": 5.84}, "energy per atom over the bulk metal": {"r²SCAN+rVV10": 3.84, "PBEsol": 3.74, "rev-vdW-DF2": 3.57}, "binding per atom, against free atoms": {"r²SCAN+rVV10": 4.47, "PBEsol": 5.19, "rev-vdW-DF2": 4.68, "HSE06+D3(BJ)": 4.24}, "binding against two clusters, of 2 and 2 atoms": {"r²SCAN+rVV10": 5.28, "rev-vdW-DF2": 6.07, "HSE06+D3(BJ)": 5.2}}, "agreement_on_the_sign": {"heaped less flat, for the whole cluster (positive if flat is lower)": "all 3 methods agree", "binding per atom, against lone adatoms": "all 4 methods agree"}, "changes_of_form": ["In PBEsol the flat cluster didn't converge."], "reacted_over_the_lowest_intact_in_r²SCAN+rVV10_eV": -5.24, "structures_in_r²SCAN+rVV10": {"surface_cell_ang": [[12.86, 0.0], [-2.05, 12.69]], "flat": {"shape": "planar", "raised_atoms": 0, "distances_between_neighbours_ang": [2.46, 2.5, 2.52, 2.55, 2.89], "each_atom's_nearest_in_the_slab_ang": ["O 2.03, H 2.19", "H 2.31, H 2.34, O 2.52, C 2.62", "O 2.26, H 2.38, H 2.48", "H 2.09, O 2.19, O 2.42"], "heights_over_the_clean_slab's_highest_atom_but_H_ang": [-2.32, -2.38, -2.6, -3.36], "largest_move_of_a_slab_atom_but_H_ang": 2.12, "bader_charge_e": 2.02, "atoms'_Hirshfeld_moments_muB": [0.0, -0.5, 0.4, 0.0], "moment_of_the_cell_muB": 0.0, "highest_filled_and_lowest_empty_level_on_the_mesh_from_the_vacuum_eV": [-2.56, -1.77], "binding_within_the_cluster_lifted_off_and_frozen_eV": 14.04, "binding_of_that_frozen_cluster_to_the_slab_eV": 3.56, "distance_to_its_periodic_image_ang": 9.0, "atoms_from_its_middle_ang": ["Ta 0.05 1.44 0.35", "Ta -1.99 -0.03 0.29", "Ta 0.03 -1.43 0.06", "Ta 1.91 0.03 -0.70"], "nearest_slab_atoms_ang": ["O -0.31 2.80 -1.12", "H 2.43 -0.47 1.26", "O 1.39 0.04 -2.83", "H 0.71 2.13 2.32", "O -0.03 -2.85 -1.70", "H -3.04 0.75 2.18", "H -2.99 -1.05 2.14", "H -0.62 -2.39 2.15", "O 3.90 -1.36 -0.74", "H 0.99 3.53 1.17", "H 0.57 -3.49 1.34", "O -3.43 0.41 -1.73", "C 1.46 2.87 1.92", "Si 0.38 1.37 -2.26", "C -3.64 -0.17 2.32", "H -1.22 3.08 -1.29", "Si 0.97 -1.61 -2.56", "H 3.56 -1.99 -0.09", "C 3.21 0.27 1.65", "C -0.31 -3.45 2.00", "H 4.21 -0.10 1.46", "O 3.75 2.52 -0.06", "O -5.03 -0.86 -0.16", "Si 3.13 2.12 1.41", "O 2.46 -2.39 -2.76", "Si -1.39 -3.75 -1.73", "Si 3.94 -1.99 -2.29"]}, "heaped": {"shape": "three-dimensional", "raised_atoms": 2, "distances_between_neighbours_ang": [2.51, 2.52, 2.54, 2.55, 2.56, 2.6], "each_atom's_nearest_in_the_slab_ang": ["O 2.36, H 2.39, H 2.52", "H 2.74, H 3.00, H 3.13", "H 2.26, O 2.69, C 2.76, O 2.96", "H 2.88, H 3.03, H 3.06"], "heights_over_the_clean_slab's_highest_atom_but_H_ang": [-1.95, -0.09, -1.72, 0.05], "largest_move_of_a_slab_atom_but_H_ang": 0.58, "bader_charge_e": 0.53, "atoms'_Hirshfeld_moments_muB": [-0.2, 0.0, -0.1, 0.3], "moment_of_the_cell_muB": 0.0, "highest_filled_and_lowest_empty_level_on_the_mesh_from_the_vacuum_eV": [-2.77, -1.84], "binding_within_the_cluster_lifted_off_and_frozen_eV": 15.99, "binding_of_that_frozen_cluster_to_the_slab_eV": 1.87, "distance_to_its_periodic_image_ang": 10.6, "atoms_from_its_middle_ang": ["Ta 0.47 1.10 -1.02", "Ta -1.15 0.57 0.84", "Ta -0.47 -1.26 -0.79", "Ta 1.16 -0.41 0.98"], "nearest_slab_atoms_ang": ["H 0.52 -3.17 -0.10", "O -0.61 2.54 -2.54", "H 0.42 3.07 0.33", "H 2.22 -0.59 -1.69", "H -1.72 -2.49 1.16", "O -1.02 -1.80 -3.37", "H -3.77 0.19 0.10", "H -0.53 -3.96 -1.38", "C 0.48 -3.84 -0.99", "H 1.12 -3.40 -1.76", "O -2.56 -3.12 -1.78", "H -1.11 3.32 -2.26", "H 3.12 1.95 1.03", "O 0.10 0.60 -4.06", "O 2.78 3.14 -1.80", "H -3.68 1.76 -0.70", "C 0.88 4.07 0.11", "H -4.18 1.67 1.00", "C -4.25 1.17 0.03", "O 3.02 -0.68 -2.31", "C -2.24 -3.47 1.06"]}, "reacted": {"shape": "planar", "distances_between_neighbours_ang": [2.56, 2.56, 2.58, 2.59, 2.93], "each_atom's_nearest_in_the_slab_ang": ["H 1.90, O 1.98, H 2.15", "H 1.89, H 1.90, H 2.13, C 2.38, Si 2.64", "C 2.16", "H 1.88, H 1.89, H 1.94, O 2.01, C 2.30"], "heights_over_the_clean_slab's_highest_atom_but_H_ang": [-1.63, -0.66, -0.45, -1.66], "slab_bonds_parted": {"C–H": 1, "C–Si": 1, "H–O": 2}, "largest_move_of_a_slab_atom_but_H_ang": 2.21, "bader_charge_e": 4.29, "atoms'_Hirshfeld_moments_muB": [0.0, 0.9, 0.7, 0.1], "moment_of_the_cell_muB": 2.0, "highest_filled_and_lowest_empty_level_on_the_mesh_from_the_vacuum_eV": [-3.15, -2.48], "distance_to_its_periodic_image_ang": 8.9, "atoms_from_its_middle_ang": ["Ta 1.36 -0.07 -0.53", "Ta -1.40 0.02 0.44", "Ta 0.16 -1.99 0.65", "Ta -0.12 2.04 -0.56"], "nearest_slab_atoms_ang": ["H -1.95 1.67 -0.32", "H -0.30 0.33 -1.35", "H -0.68 1.58 1.24", "O 2.15 -0.62 -2.26", "O -0.80 2.66 -2.35", "H 2.30 1.07 1.03", "C 0.88 -3.16 -1.02", "C 1.80 2.03 0.70", "H 0.21 4.34 -0.56", "H -0.67 3.74 0.95", "H 3.67 0.31 -0.31", "C -3.45 -0.74 -0.51", "H -3.82 -0.12 0.32", "H -3.26 -0.09 -1.37", "H 0.51 -4.17 -0.79", "Si -2.32 -2.37 -0.20", "H 3.59 -1.48 -0.45", "C -0.42 4.60 0.31", "H 1.98 -3.22 -1.06", "H 1.49 2.40 1.68", "C 4.01 -0.64 0.11", "O 2.16 3.18 -1.71", "H 0.53 -2.93 -2.03", "H 3.75 -0.72 1.17", "Si 2.91 3.22 -0.21", "H 0.39 -5.29 1.21", "Si -1.20 2.00 -3.75"]}}, "states_in_HSE06+D3(BJ)": {"flat": {"moment_of_the_cell_muB": -2.0, "highest_filled_and_lowest_empty_level_on_the_mesh_from_the_vacuum_eV": [-2.69, -1.38]}, "heaped": {"moment_of_the_cell_muB": 0.0, "highest_filled_and_lowest_empty_level_on_the_mesh_from_the_vacuum_eV": [-2.9, -1.56]}, "clean slab": {"band_edges_from_the_vacuum_on_a_2x2_mesh_through_Gamma_eV": [-7.51, -0.78]}, "D3's_part_of_heaped_less_flat_which_can_jump_with_coordination_eV": 0.68}, "lone_adatom": {"binding_against_the_free_atom_eV": {"r²SCAN+rVV10": 0.84, "PBEsol": 0.85, "rev-vdW-DF2": 0.66, "HSE06+D3(BJ)": 0.86}, "in_r²SCAN+rVV10": {"each_atom's_nearest_in_the_slab_ang": ["O 2.26"], "heights_over_the_clean_slab's_highest_atom_but_H_ang": [-1.78], "largest_move_of_a_slab_atom_but_H_ang": 0.27, "bader_charge_e": 0.21, "atoms'_Hirshfeld_moments_muB": [2.8], "moment_of_the_cell_muB": 3.0, "highest_filled_and_lowest_empty_level_on_the_mesh_from_the_vacuum_eV": [-3.28, -2.06]}}, "free_atom's_unpaired_electrons": {"r²SCAN+rVV10": 3.0, "PBEsol": 3.0, "rev-vdW-DF2": 3.0, "HSE06+D3(BJ)": 3.0}, "bulk_metal_cohesive_energy_eV": {"r²SCAN+rVV10": 8.3, "PBEsol": 8.93, "rev-vdW-DF2": 8.26}, "clean_slab_in_r²SCAN+rVV10": {"band_edges_from_the_vacuum_on_a_2x2_mesh_through_Gamma_eV": [-6.86, -0.93]}, "other_runs": "Those of the lone adatom, the clean slab and the other references are in this pair's record of two atoms, and each smaller cluster's in its own.", "notes_on_the_results": {"doubts": ["The lone adatom lies 1.8 Å below the slab's highest atom but H, and so in the surface or a hollow of it.", "Under the flat cluster of 3, a slab atom over 4.5 Å away moved by 1.6 Å, so its energy may include a change of the surface itself.", "An atom of the flat cluster of 3 lies 2.5 Å below the slab's highest atom but H, and so in the surface or a hollow of it.", "An atom of the heaped cluster of 3 lies 2.6 Å below the slab's highest atom but H, and so in the surface or a hollow of it.", "Under the flat cluster, a slab atom over 4.5 Å away moved by 2.1 Å, so its energy may include a change of the surface itself.", "An atom of the flat cluster lies 3.4 Å below the slab's highest atom but H, and so in the surface or a hollow of it.", "Under the heaped cluster, a slab atom over 4.5 Å away moved by 0.6 Å, so its energy may include a change of the surface itself.", "An atom of the heaped cluster lies 1.9 Å below the slab's highest atom but H, and so in the surface or a hollow of it.", "In r²SCAN+rVV10 the lone adatom has sunk into the surface, while 2 of the 4 atoms of the cluster that the energies use lie over 1.5 Å higher. So its bindings against lone adatoms include the cost of bringing those up, and don't say how atoms bind when they meet on top of the surface.", "The flat cluster lies down in the surface or beneath it, and the heaped one higher, so heaped less flat compares two places, and isn't a preference of shape.", "With 1, 2, 3 and 4 Ta a reacted structure lies lower in r²SCAN+rVV10, so the intact ones that the energies use are only metastable."]}, "run_times": ["relaxations with a learned potential, and not DFT, 5 runs (164 atoms): 1 to 34 s each on one shared H100.", "search for a cluster's structures on the learned potential PET-MAD-S v1.6.0 (164 atoms): 1,689 s on 8 vCPUs (Intel Xeon).", "search for a cluster's structures on the learned potential PET-OMat-S v1.0.0 (164 atoms): 2,837 s on 8 vCPUs (AMD EPYC).", "r²SCAN+rVV10 points of a first look at a cluster, in the DFT code, 9 runs (164 atoms): 19 to 44 s each on one H100.", "r²SCAN+rVV10 points of a first look at a cluster (first steps chosen on PET-MAD-S v1.6.0, corrected to them), in the DFT code, 16 runs (164 atoms): 28 to 69 s each on one H100.", "r²SCAN+rVV10 points of a first look at a cluster (first steps chosen on PET-OMat-S v1.0.0, corrected to them), in the DFT code, 18 runs (164 atoms): 25 to 46 s each on one H100.", "r²SCAN+rVV10 points that relax a cluster (first steps chosen on PET-MAD-S v1.6.0, corrected to them), in the DFT code, 7 runs (164 atoms): 40 to 101 s each on one H100.", "r²SCAN+rVV10 points that relax a cluster, in the DFT code, 4 runs (164 atoms): 23 to 30 s each on one H100.", "r²SCAN+rVV10 points that relax a cluster (first steps chosen on PET-OMat-S v1.0.0, corrected to them), in the DFT code, 5 runs (164 atoms): 38 to 99 s each on one H100.", "r²SCAN+rVV10 points that relax a cluster, with the search for lower states, in the DFT code, 5 runs (164 atoms): 51 to 174 s each on one H100.", "r²SCAN+rVV10 points that relax a cluster, with the search for lower states (first steps chosen on PET-MAD-S v1.6.0, corrected to them), in the DFT code, 2 runs (164 atoms): 165 s each on one H100.", "search for a cluster's structures at the lone adatom's depth, on the learned potential PET-MAD-S v1.6.0, 3 runs (164 atoms): 672 to 927 s each on 16 vCPUs (AMD EPYC).", "search for a cluster's structures at the lone adatom's depth, on the learned potential PET-OMat-S v1.0.0, 3 runs (164 atoms): 501 to 819 s each on 16 vCPUs (AMD EPYC).", "r²SCAN+rVV10 points that relax a cluster, with the search for lower states (first steps chosen on PET-OMat-S v1.0.0, corrected to them), in the DFT code, 2 runs (164 atoms): 72 to 79 s each on one H100.", "PBEsol points that relax a cluster, with the search for lower states (first steps chosen on PET-MAD-S v1.6.0, corrected to them), in the DFT code (164 atoms): 114 s on one H100.", "PBEsol points that relax a cluster, with the search for lower states, in the DFT code, 3 runs (164 atoms): 46 to 53 s each on one H100.", "rev-vdW-DF2 points that relax a cluster, with the search for lower states (first steps chosen on PET-MAD-S v1.6.0, corrected to them), in the DFT code (164 atoms): 120 s on one H100.", "HSE06+D3(BJ) single point of a cluster on its slab, with the search for lower states, in the DFT code, 2 runs (164 atoms): 121 to 147 s each on one H100.", "r²SCAN+rVV10 single points of a cluster lifted off its slab, with the search for lower states, in the DFT code, 2 runs (4 atoms): 13 to 28 s each on one H100.", "rev-vdW-DF2 points that relax a cluster, with the search for lower states, in the DFT code (164 atoms): 41 s on one H100."]}